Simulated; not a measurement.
{"formula": "Sr2Pd4Si3", "space_group": "Cmce", "property": "orbital make-up of the electronic states", "method": {"name": "r²SCAN, with Löwdin's projections of the states", "program": "our DFT code", "known_error": "In our tests on 61 crystals, our DFT code and VASP agreed within 0.05 eV on a centre and 1 point on a share nine times in ten, but another choice of orbitals often changes a share by 10 to 60% of itself, and typically moves a centre by 0.1 eV, or by 0.3 for an early metal's d and 0.7 for a metal's p."}, "notes": ["Our DFT code projects the states on free atoms' orbitals, made orthogonal by Löwdin's method, and our own script averages over energy, so counts and shares are approximate.", "A shell's centre is the mean energy of the middle 80% of its filled states, over all its element's atoms, and its marks are the means around their 10% and 90% points. Its count includes its share of the bonds, so a formally empty shell has one too.", "Energies are from the Fermi level, and states are counted down to −12 eV, or −17 for Si 3p. A shell may have gaps between its marks, so its centre is a mean and needn't be a level. Weight in a distant band can pull a mark far out, and the centre too.", "Densities of states are of both spins, and are converged to about 5%, except beside narrow peaks and in dips. Those at the Fermi level are averaged over about 0.1 eV, so beside a steep edge they take in its tail.", "The rest of the states lies in shells that aren't named, such as most elements' outer s, or in no orbital, as between the atoms. Most metals' empty p shells aren't projected on, so their neighbours' counts and shares take in part of that weight.", "The empty d shell of Sr is projected on for the shares, and not for the counts.", "The d shell of Sr is wide enough to take in part of the neighbours' states, so its weight at the Fermi level can be too high."], "structure": {"cell": {"a": 5.584, "b": 15.654, "c": 7.549}, "sites": [["Sr", "8f", 0, 0.1035, 0.4042], ["Pd", "8e", 0.25, 0.4276, 0.25], ["Pd", "8f", 0, 0.1953, 0.0148], ["Si", "4a", 0, 0, 0], ["Si", "8e", 0.25, 0.2702, 0.25]], "relaxed_in": "r²SCAN", "starting_structure": "a guess, made by putting other elements into a known structure and scaling its cell"}, "values": {"filled_shells": {"Pd 4d": {"electrons_per_atom": 9.4, "centre_eV": -3.65, "lower_mark_eV": -5.2, "upper_mark_eV": -2.1}, "Si 3p": {"electrons_per_atom": 3.1, "centre_eV": -3.3, "lower_mark_eV": -6.1, "upper_mark_eV": -0.5}}, "states_at_the_fermi_level_per_eV_per_atom": 0.46, "mean_states_per_eV_per_atom_in_ranges_from_the_fermi_level": {"−1.5 to 0 eV": 0.4, "−0.3 to 0 eV": 0.45, "0 to 0.3 eV": 0.35, "0 to 1.5 eV": 0.4}, "shares_at_the_fermi_level_percent": {"Si 3p": 39, "Pd 4d": 27, "Sr 4d": 19, "the rest": 15}, "states_at_the_fermi_level_per_eV_per_atom_of_its_element": {"Sr 4d": 0.39, "Pd 4d": 0.28, "Si 3p": 0.54}}, "ground_state": {"method": "r²SCAN", "program": "our DFT code", "energy_above_hull_meV_per_atom": 135, "magnetic_order": "none"}, "notes_on_the_results": {"notes": ["Within 1.5 eV of the Fermi level the density of states, per eV and atom and averaged over about 0.1 eV, is highest (0.47) at −0.05 eV. Within 1.5 eV of the Fermi level it is lowest (0.32) at −1.35 eV."]}, "run_times": {"this_property": ["Our DFT code, r²SCAN single point with density of states, 2 runs (18 atoms, 245 k-points, 1,521-point k-mesh for the density of states): 75 to 87 s each on 16 vCPUs.", "Of these, the runs added for the analysis of the shells (methods run: r²SCAN) used 23 vCPU-minutes.", "Of these, the runs added for the analysis of the Fermi level (methods run: r²SCAN) used 20 vCPU-minutes.", "A calculation may also rest on runs that weren't added for it."]}}